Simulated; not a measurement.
{"formula": "Ba7Pt(BO3)6", "space_group": "R-3", "property": "phonon spectrum", "method": {"name": "harmonic phonons by finite displacements in r²SCAN", "program": "The DFT code for the forces and phonopy 4.13 for the interpolation, with our own scripts for the force constants and sums", "known_error": "In our tests of r²SCAN on insulators without moments, the highest optical frequency at Γ, without any longitudinal shift, was typically 1.3% from the measured one (91 crystals) and the entropy at 298 K 1.2% (62), with nine in ten within about 6 and 4%, but one soft polar mode was 30% too low."}, "notes": ["The force constants are from frozen waves at 4 distinct wavevectors, on a superlattice that is at least 16 Å across.", "The LO–TO splitting is from Born charges and ε∞ found by perturbation theory with r²SCAN.", "The optical frequencies at Γ are without the shift of the longitudinal modes.", "The sums over the modes are given whether or not the crystal survives to each temperature, and leave out anharmonicity and thermal expansion.", "An instability between the calculated wavevectors could be missed, as could a weak one to a uniform strain.", "The Debye temperature is that of a Debye spectrum with the same mean frequency, and can lie far from the usual one, which rests on the sound waves.", "The dispersion's lines are in the reciprocal axes of the conventional cell, and run from Γ up to the wave that doubles the primitive cell. A point with * is interpolated, which is least sure for the lowest branches, and can make a real mode imaginary. At ζ = 0 the longitudinal modes have their shift for that direction. Only the lowest and the highest modes are listed, and … stands for the rest.", "Wavevectors q are in the reciprocal axes of the conventional cell. After ≡ comes the shortest equivalent one.", "The values leave out spin–orbit coupling.", "The remaining notes are on the crystal's structure and ground state.", "In our tests on compounds of Rh, Ir, Pd, Pt or Au with oxygen or a halogen, the gap in r²SCAN was typically 30 to 50% narrower than HSE06's, which may itself be too wide.", "With spin–orbit coupling a gap in r²SCAN is usually too narrow, so it needn't be nearer the real one than the gap without."], "values": {"has_imaginary_modes": false, "highest_frequency_cm-1": 1345, "optical_frequencies_at_gamma_cm-1": [61, 61, 67, 68, 71, 71, 81, 81, 83, 92, 98, 99, 99, 109, 109, 123, 125, 130, 130, 137, 137, 152, 158, 158, 168, 168, 174, 180, 186, 195, 195, 197, 197, 224, 241, 241, 247, 247, 250, 261, 261, 267, 267, 270, 273, 273, 273, 297, 297, 310, 324, 327, 327, 328, 335, 365, 365, 574, 576, 576, 591, 591, 592, 608, 608, 608, 613, 629, 629, 733, 733, 737, 741, 741, 748, 909, 910, 910, 911, 911, 915, 1120, 1143, 1143, 1151, 1151, 1208, 1304, 1304, 1316, 1316, 1322, 1323], "highest_longitudinal_frequency_at_gamma_cm-1": 1342, "frequencies_at_zone_boundary_cm-1": {"q = (1/2, 0, 1/2)": [44, 47, 48, 52, 61, 66, 68, 68, 76, 79, 80, 84, 88, 96, 98, 109, 110, 115, 117, 121, 122, 125, 135, 137, 153, 162, 165, 165, 170, 175, 178, 187, 190, 196, 203, 207, 225, 236, 242, 250, 251, 255, 259, 264, 266, 270, 271, 274, 279, 288, 296, 304, 306, 318, 322, 331, 340, 348, 365, 368, 572, 575, 579, 589, 593, 595, 605, 610, 614, 616, 624, 629, 732, 733, 739, 742, 745, 747, 909, 910, 911, 911, 913, 915, 1126, 1136, 1152, 1158, 1169, 1226, 1304, 1312, 1313, 1321, 1321, 1339], "q = (0, 1/2, 1) ≡ (1/2, 1/2, 0)": [47, 50, 52, 55, 56, 64, 71, 73, 77, 78, 80, 87, 87, 96, 97, 98, 106, 110, 112, 122, 128, 129, 133, 143, 148, 153, 161, 168, 169, 172, 181, 186, 188, 199, 204, 204, 228, 236, 248, 250, 253, 255, 261, 269, 270, 274, 276, 280, 284, 285, 286, 298, 305, 324, 324, 328, 336, 341, 361, 374, 571, 578, 579, 588, 593, 595, 605, 608, 617, 618, 620, 626, 730, 735, 737, 745, 746, 746, 909, 910, 910, 912, 914, 914, 1123, 1135, 1140, 1155, 1160, 1233, 1300, 1302, 1304, 1326, 1339, 1342], "q = (0, 0, 3/2) ≡ (0, 1, 1/2)": [51, 51, 51, 51, 61, 64, 71, 71, 71, 77, 77, 80, 93, 93, 101, 101, 103, 109, 109, 116, 126, 126, 134, 152, 152, 153, 161, 162, 168, 168, 182, 182, 196, 197, 197, 207, 231, 236, 236, 254, 254, 255, 266, 266, 275, 275, 279, 285, 285, 288, 293, 293, 298, 315, 326, 326, 336, 353, 362, 362, 573, 573, 578, 592, 592, 597, 606, 606, 618, 621, 622, 622, 731, 731, 736, 745, 745, 749, 908, 908, 911, 914, 914, 915, 1126, 1136, 1136, 1161, 1161, 1230, 1300, 1302, 1302, 1320, 1345, 1345]}, "dispersion_cm-1": {"(ζ, 0, 0)": {"ζ = 0": [0, 0, 0, 61, 63, 67, 68, 71, 71, 81, 82, 83, 92, 98, 99, 99, 109, 117, 123, "…", 1304, 1316, 1316, 1322, 1323, 1342], "ζ = 3/4*": [47, 48, 55, 58, 63, 66, 68, 70, 74, 76, 78, 83, 89, 91, 97, "…", 1302, 1306, 1327, 1339, 1341], "ζ = 3/2": [47, 50, 52, 55, 56, 64, 71, 73, 77, 78, 81, 87, 87, 96, 97, "…", 1302, 1304, 1326, 1339, 1342]}, "(ζ, ζ, 0)": {"ζ = 0": [0, 0, 0, 61, 63, 67, 68, 71, 71, 81, 82, 83, 92, 98, 99, 99, 109, 117, 123, "…", 1304, 1316, 1316, 1322, 1323, 1342], "ζ = 1/3*": [37, 38, 54, 58, 64, 67, 69, 71, 74, 78, 84, 84, 85, 90, 96, "…", 1302, 1308, 1325, 1337, 1342], "ζ = 1/2": [47, 50, 52, 55, 56, 64, 71, 73, 77, 78, 81, 87, 87, 96, 97, "…", 1302, 1304, 1326, 1339, 1342]}, "(0, 0, ζ)": {"ζ = 0": [0, 0, 0, 61, 61, 68, 71, 71, 71, 81, 81, 83, 93, 98, 99, 99, 109, 109, 125, 130, 130, 137, 137, 145, "…", 1221, 1304, 1304, 1316, 1316, 1322, 1333], "ζ = 3/4*": [51, 51, 58, 58, 59, 61, 61, 64, 68, 81, 85, 85, 91, 91, 108, 110, 110, 115, 120, 120, 121, 129, 129, 129, "…", 1235, 1301, 1304, 1304, 1331, 1334, 1334], "ζ = 3/2": [51, 51, 51, 51, 61, 64, 71, 71, 71, 77, 77, 80, 93, 93, 101, 101, 103, 109, 109, 116, 126, 126, 134, "…", 1230, 1300, 1302, 1302, 1320, 1345, 1345]}}, "density_of_states": {"bin_width_cm-1": 100, "percent_of_modes": [16, 20, 18, 9, 0, 6, 6, 6, 0, 6, 0, 5, 1, 6]}, "mean_frequency_cm-1": 450, "mean_frequency_by_element_cm-1": {"Ba": 101, "Pt": 187, "B": 876, "O": 458}, "debye_temperature_of_the_mean_frequency_K": 863, "widest_gap_cm-1": 205, "branch_groups": [{"branches": 36, "range_cm-1": [0, 211], "kinetic_energy_percent": {"Ba": 56, "O": 34}}, {"branches": 24, "range_cm-1": [224, 379], "kinetic_energy_percent": {"O": 84}}, {"branches": 3, "range_cm-1": [571, 579], "kinetic_energy_percent": {"O": 93}}, {"branches": 3, "range_cm-1": [588, 597], "kinetic_energy_percent": {"O": 92}}, {"branches": 6, "range_cm-1": [605, 630], "kinetic_energy_percent": {"O": 87, "B": 11}}, {"branches": 6, "range_cm-1": [730, 749], "kinetic_energy_percent": {"B": 78, "O": 22}}, {"branches": 6, "range_cm-1": [908, 915], "kinetic_energy_percent": {"O": 98}}, {"branches": 6, "range_cm-1": [1120, 1235], "kinetic_energy_percent": {"B": 70, "O": 29}}, {"branches": 6, "range_cm-1": [1295, 1345], "kinetic_energy_percent": {"B": 74, "O": 26}}], "zero_point_energy_meV_per_atom": 83.7, "vibrational_free_energy_meV_per_atom": {"50 K": 83, "100 K": 81, "200 K": 69, "298 K": 51, "600 K": -40, "1000 K": -211}, "vibrational_entropy_J_per_K_mol_atoms": {"50 K": 2.4, "100 K": 7.0, "200 K": 15.1, "298 K": 21.4, "600 K": 35.1, "1000 K": 46.8}, "isochoric_heat_capacity_J_per_K_mol_atoms": {"50 K": 4.4, "100 K": 9.1, "200 K": 14.3, "298 K": 17.3, "600 K": 21.7, "1000 K": 23.6}, "isochoric_specific_heat_at_298_K_J_per_g_K": 0.366, "mean_on_site_force_constant_N_per_m": {"Ba": 107, "Pt": 611, "B": 589, "O": 291}, "rms_displacement_along_one_axis_at_298_K_Å": {"Ba": 0.098, "Pt": 0.068, "B": 0.088, "O": 0.104}, "rms_displacement_along_one_axis_at_0_K_Å": {"Ba": 0.039, "Pt": 0.027, "B": 0.054, "O": 0.061}, "rms_displacement_by_axis_at_298_K_Å": {"Ba": {"c": 0.096, "perpendicular to c": 0.099}, "Pt": {"c": 0.061, "perpendicular to c": 0.071}, "B": {"c": 0.084, "perpendicular to c": 0.089}, "O": {"c": 0.099, "perpendicular to c": 0.106}}}, "structure": {"cell": {"a": 13.09, "c": 9.503}, "sites": [["Ba", "3a", 0, 0, 0], ["Ba", "18f", 0.0347, 0.4668, 0.2995], ["Pt", "3b", 0, 0, 0.5], ["B", "18f", 0.0561, 0.1879, 0.2555], ["O", "18f", 0.0092, 0.2536, 0.2048], ["O", "18f", 0.0261, 0.1481, 0.3964], ["O", "18f", 0.0346, 0.8668, 0.1809]], "relaxed_in": "r²SCAN", "starting_structure": "a guess, made by putting other elements into another crystal's structure, and relaxing or resizing it with learned potentials"}, "ground_state": {"method": "r²SCAN", "program": "dft", "energy_above_hull_meV_per_atom": 0, "magnetic_order": "none"}, "notes_on_the_results": {"notes": ["The zone's boundary is listed only where a wave doubles the cell. The softest mode there has 68% of its kinetic energy on Ba, 16% on Pt and 14% on O. Ba moves furthest."]}, "run_times": {"this_property": ["r²SCAN single point (32 atoms, 32 k-points): 26 s on 4 vCPUs (AMD EPYC).", "r²SCAN single point, 149 runs: from 13 s (32 atoms, 32 k-points) to 44 s (64 atoms, 16 k-points) on 16 vCPUs, summing to 52 min.", "r²SCAN DFPT permittivity and Born charges with their ground state (32 atoms, 3×3×3 k-mesh, further k-points of its own for the field's response): 24 s on 16 vCPUs (AMD EPYC).", "phonopy, phonon spectrum and thermal properties from given force constants (32 atoms): 9 s on 4 vCPUs (AMD EPYC).", "phonopy, phonon density of states from given force constants (32 atoms): 4 s on 4 vCPUs (AMD EPYC).", "phonopy, phonon dispersion from given force constants (32 atoms): 2 s on 4 vCPUs (AMD EPYC).", "Together these used 14 vCPU-hours."]}}